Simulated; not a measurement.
{"series": "Adsorption of the compounds MCl3 on hydroxylated wurtzite ZnO(0001), with 5.6 bridging OH per nm²", "what_changes": "the central atom M", "about": "These values are gathered from the members' own records, and the series may have further members that aren't given here. A pair of members is compared in the methods that have both. The methods disagree on it if two put it in opposite orders, each by more than any stated margin, and it's otherwise too close to tell if one is within that margin. Signs are counted likewise. A percentage is null where the mean size is within the margin. Agreement between methods doesn't show that they're right.", "quantities": [{"quantity": "adsorption energy, in eV", "methods_and_checks": ["Plane-wave PAW DFT, with one adsorbate in a periodic slab's cell. A learned potential proposed the poses, r²SCAN+rVV10 relaxed the best, and the other functionals took its lowest structure, which they relaxed again on metals and left as it was elsewhere, so another form may be lower in them. Each value is for the lowest structure found in which the adsorbate stays whole, counted from the clean slab and the free adsorbate, and is negative for binding. A member that reacted in every start, or in effect in its lowest structure, is missing. Reactions weren't searched for and no barrier was calculated, so a member with no remark on a lower product may be only metastable too. Members can also differ in their cell, as each one's coverage shows, and unlike surfaces in their slab's thickness and in how fully they're ended."], "members": [{"member": "BCl3", "note": "0.9 per nm²; B bonded to the surface's O at 1.34 Å, with 4 Zn–O and 1 O–H bonds of the slab opened; the search also met a lower product of a reaction, at -5.19 eV in r²SCAN+rVV10; its class is unchecked against measurements", "r²SCAN+rVV10": -2.83, "rev-vdW-DF2": -2.5, "RPBE-D3": -2.44, "HSE06-D3": -2.97, "ωB97M-V": -2.79}, {"member": "AlCl3", "note": "0.9 per nm²; Al bonded to the surface's O at 1.80 Å, with 1 Al–Cl bond much stretched, with 4 Zn–O bonds of the slab opened; counted from the monomer, though its vapour can be largely dimers; the search also met a lower product of a reaction, at -4.99 eV in r²SCAN+rVV10; its class is unchecked against measurements; its own record has a doubt", "r²SCAN+rVV10": -3.95, "rev-vdW-DF2": -3.51, "RPBE-D3": -3.5, "HSE06-D3": -4.16, "ωB97M-V": -3.96}, {"member": "GaCl3", "note": "0.9 per nm²; Ga bonded to the surface's O at 1.88 Å, with 1 Ga–Cl bond much stretched, with 4 Zn–O bonds of the slab opened; counted from the monomer, though its vapour can be largely dimers; the search also met a lower product of a reaction, at -4.16 eV in r²SCAN+rVV10; its class is unchecked against measurements; its own record has a doubt", "r²SCAN+rVV10": -3.21, "rev-vdW-DF2": -2.72, "RPBE-D3": -2.73, "HSE06-D3": -3.35, "ωB97M-V": -3.16}, {"member": "InCl3", "note": "0.9 per nm²; In bonded to the surface's O at 2.07 Å, hydrogen-bonded, with 8 Zn–O bonds of the slab opened; counted from the monomer, though its vapour can be largely dimers; its class is unchecked against measurements", "r²SCAN+rVV10": -3.66, "rev-vdW-DF2": -3.22, "RPBE-D3": -3.48, "HSE06-D3": -3.85, "ωB97M-V": -3.61}], "agreement": {"margin": 0.05, "all methods": {"on_each_member's_sign": {"agree": 4, "disagree": 0}, "on_each_pair's_order": {"agree": 5, "disagree": 0, "too_close_to_tell": 1}}, "rev-vdW-DF2 against r²SCAN+rVV10": {"on_each_member's_sign": {"agree": 4, "disagree": 0}, "on_each_pair's_order": {"agree": 6, "disagree": 0}, "mean_difference": 0.425, "mean_absolute_difference_as_percent_of_the_mean_size": 12.5, "mean_absolute_difference_in_changes_between_members_as_percent_of_their_mean_size": 12.6}, "RPBE-D3 against r²SCAN+rVV10": {"on_each_member's_sign": {"agree": 4, "disagree": 0}, "on_each_pair's_order": {"agree": 5, "disagree": 0, "too_close_to_tell": 1}, "mean_difference": 0.375, "mean_absolute_difference_as_percent_of_the_mean_size": 11.0, "mean_absolute_difference_in_changes_between_members_as_percent_of_their_mean_size": 25.2}, "HSE06-D3 against r²SCAN+rVV10": {"on_each_member's_sign": {"agree": 4, "disagree": 0}, "on_each_pair's_order": {"agree": 6, "disagree": 0}, "mean_difference": -0.17, "mean_absolute_difference_as_percent_of_the_mean_size": 5.0, "mean_absolute_difference_in_changes_between_members_as_percent_of_their_mean_size": 6.8}, "ωB97M-V against r²SCAN+rVV10": {"on_each_member's_sign": {"agree": 4, "disagree": 0}, "on_each_pair's_order": {"agree": 6, "disagree": 0}, "mean_difference": 0.0325, "mean_absolute_difference_as_percent_of_the_mean_size": 1.1, "mean_absolute_difference_in_changes_between_members_as_percent_of_their_mean_size": 5.0}}}]}